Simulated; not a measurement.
{"material": "amorphous Si₅₉Al₄₁ oxynitride with 22% N", "family": "silicate, aluminate and oxynitride glasses", "design": {"Al": 41, "Mg": 0, "Sr": 0, "La": 0, "Y": 0, "Sc": 0, "Ta": 0, "Ti": 0, "nitrogen": 22}, "nominal_atomic_percent": {"Si": 22.54, "Al": 15.67, "O": 48.2, "N": 13.59}, "method": "One small cell of this glass, which a learned potential quenched from the melt. r²SCAN in the DFT code relaxed the atoms without spin, in a cell whose volume the potential had set, and HSE06 was run on the result. A gap lies between a cell's highest filled and lowest empty levels at Γ, so tail and defect states count. The formation energy is from the elements' crystals and O₂ and N₂ molecules, with no correction. The quench is many orders of magnitude faster than any real melt's, and the glass has no hydrogen or pores, so a deposited film may be denser or lighter. This composition may crystallise, unmix or lose nitrogen when it is really melted.", "check_against_measurements": "None of these values has been checked against measurements.", "atoms_in_the_cell": {"Al": 13, "N": 11, "O": 39, "Si": 18}, "shows_crystalline_order": false, "formation_energy_ev_per_atom": -2.535, "r2scan_gap_ev": 3.372, "hse06_gap_ev": 4.349, "relaxation": {"converged": true, "steps": 5, "energy_change_ev": -0.104, "largest_force_left_ev_per_angstrom": 0.041}, "structure_from_the_learned_potential": {"cubic_cell_side_angstrom": 10.065, "positions_angstrom": {"Al": [[6.9, 9.822, 9.662], [7.073, 6.076, 1.622], [1.439, 3.126, 4.441], [2.696, 9.303, 8.237], [4.226, 8.872, 0.978], [4.718, 1.242, 1.798], [5.664, 9.849, 7.054], [5.529, 3.981, 0.05], [8.432, 2.819, 3.375], [3.245, 4.103, 1.446], [3.551, 6.444, 9.324], [2.986, 8.393, 5.621], [7.541, 8.294, 4.86]], "N": [[7.86, 2.27, 6.614], [1.698, 2.003, 2.958], [1.751, 6.063, 9.124], [5.758, 3.579, 8.3], [5.443, 1.408, 5.933], [4.896, 6.308, 8.145], [3.422, 6.941, 4.57], [7.321, 5.914, 8.005], [1.008, 8.89, 9.098], [9.29, 2.942, 1.764], [7.093, 4.423, 0.876]], "O": [[4.066, 9.166, 6.846], [5.875, 8.183, 4.287], [0.718, 0.981, 0.572], [5.61, 0.024, 0.866], [7.42, 4.098, 3.917], [5.836, 5.02, 5.869], [8.865, 8.679, 3.819], [4.122, 5.099, 0.308], [2.069, 3.603, 8.175], [3.229, 0.127, 1.722], [3.636, 8.297, 9.523], [7.494, 1.437, 3.935], [1.646, 4.769, 4.889], [9.718, 2.925, 4.652], [1.724, 3.508, 0.658], [1.989, 7.951, 7.052], [0.284, 8.663, 1.654], [0.861, 6.915, 3.499], [9.264, 4.606, 6.664], [6.39, 8.639, 8.381], [2.723, 5.129, 2.667], [0.526, 2.198, 6.805], [6.426, 7.171, 0.356], [2.382, 9.652, 4.447], [9.669, 6.988, 7.644], [2.667, 0.992, 8.018], [5.741, 5.838, 3.207], [8.541, 9.681, 0.019], [2.818, 2.406, 5.675], [4.761, 3.539, 4.176], [4.168, 1.258, 3.559], [7.218, 9.697, 5.97], [8.047, 6.807, 5.592], [8.01, 2.464, 9.368], [9.702, 4.357, 9.545], [4.547, 2.832, 1.161], [8.585, 6.656, 2.199], [6.304, 0.907, 8.405], [4.361, 7.685, 2.142]], "Si": [[0.761, 2.275, 1.513], [9.663, 7.713, 2.802], [5.871, 5.088, 7.488], [6.962, 2.392, 8.111], [2.138, 5.973, 3.919], [8.583, 6.084, 6.903], [4.373, 2.169, 4.972], [1.234, 4.456, 9.313], [5.993, 4.61, 4.334], [9.306, 3.058, 6.264], [4.793, 7.227, 3.603], [0.988, 7.406, 8.303], [2.077, 2.254, 7.279], [6.313, 7.052, 8.787], [7.068, 1.227, 5.463], [8.495, 3.621, 0.378], [0.077, 9.536, 0.274], [2.614, 0.573, 3.222]]}}, "structure_relaxed_by_dft": {"cubic_cell_side_angstrom": 10.065, "positions_angstrom": {"Al": [[6.922, 9.798, 9.66], [7.115, 6.107, 1.592], [1.431, 3.12, 4.452], [2.681, 9.286, 8.227], [4.248, 8.853, 0.978], [4.705, 1.241, 1.804], [5.669, 9.837, 7.047], [5.528, 4.008, 0.03], [8.433, 2.823, 3.37], [3.252, 4.114, 1.456], [3.532, 6.439, 9.304], [2.994, 8.367, 5.634], [7.563, 8.285, 4.858]], "N": [[7.842, 2.273, 6.601], [1.673, 1.986, 2.965], [1.735, 6.066, 9.128], [5.757, 3.579, 8.287], [5.435, 1.371, 5.916], [4.891, 6.299, 8.151], [3.419, 6.923, 4.578], [7.312, 5.916, 7.994], [1.005, 8.89, 9.106], [9.292, 2.943, 1.755], [7.104, 4.458, 0.834]], "O": [[4.06, 9.163, 6.851], [5.886, 8.171, 4.296], [0.729, 0.993, 0.559], [5.613, 0.025, 0.874], [7.434, 4.111, 3.905], [5.85, 5.03, 5.865], [8.881, 8.712, 3.831], [4.12, 5.108, 0.311], [2.093, 3.603, 8.192], [3.237, 0.114, 1.734], [3.643, 8.293, 9.525], [7.489, 1.437, 3.917], [1.631, 4.762, 4.884], [9.713, 2.897, 4.658], [1.727, 3.515, 0.664], [1.989, 7.936, 7.068], [0.312, 8.7, 1.687], [0.85, 6.917, 3.52], [9.257, 4.606, 6.652], [6.4, 8.637, 8.361], [2.698, 5.139, 2.654], [0.515, 2.217, 6.832], [6.436, 7.205, 0.347], [2.379, 9.616, 4.434], [9.653, 6.998, 7.657], [2.642, 0.984, 8.016], [5.739, 5.835, 3.208], [8.553, 9.674, 0.036], [2.808, 2.412, 5.679], [4.79, 3.53, 4.19], [4.142, 1.266, 3.568], [7.221, 9.699, 5.967], [8.077, 6.797, 5.572], [7.989, 2.459, 9.37], [9.705, 4.32, 9.52], [4.564, 2.849, 1.189], [8.599, 6.704, 2.183], [6.298, 0.902, 8.407], [4.356, 7.678, 2.158]], "Si": [[0.767, 2.282, 1.506], [9.673, 7.742, 2.82], [5.868, 5.089, 7.48], [6.954, 2.388, 8.102], [2.121, 5.974, 3.917], [8.579, 6.086, 6.903], [4.372, 2.176, 4.986], [1.232, 4.461, 9.31], [6.011, 4.622, 4.328], [9.296, 3.061, 6.263], [4.792, 7.21, 3.619], [0.967, 7.407, 8.309], [2.062, 2.254, 7.299], [6.307, 7.053, 8.782], [7.064, 1.218, 5.447], [8.492, 3.619, 0.369], [0.089, 9.538, 0.294], [2.604, 0.552, 3.226]]}}, "run_times": ["a learned potential's quench at 7 K/ps in LAMMPS, 4 melts to a run, 4 runs (398 to 403 atoms): 2,963 to 3,279 s each on 4 vCPUs (Intel Xeon).", "a learned potential's quench of 6 small cells in LAMMPS (81 atoms): 175 s on 4 vCPUs (Intel Xeon).", "r²SCAN relaxation, 6 runs (79 to 81 atoms): 22 to 72 s each on 16 vCPUs (AMD EPYC, Intel Xeon).", "r²SCAN single point, 6 runs (79 to 81 atoms): 5 to 12 s each on 16 vCPUs (AMD EPYC, Intel Xeon).", "HSE06 single point, 6 runs (79 to 81 atoms): 13 to 32 s each on 16 vCPUs (Intel Xeon)."]}